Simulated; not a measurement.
{"formula": "Ba4LuRe2O12", "space_group": "R-3m", "property": "phonon spectrum", "method": {"name": "harmonic phonons by finite displacements in r²SCAN", "program": "The DFT code for the forces and phonopy 4.13 for the interpolation, with our own scripts for the force constants and sums", "known_error": "In our tests on crystals that r²SCAN makes magnetic metals, the highest optical frequency at Γ, without any longitudinal shift, was typically 4% from the measured one and at worst 19% (12 crystals), but it gave a stable ferromagnet (hcp Co) a large imaginary mode in two programs."}, "notes": ["The force constants are from frozen waves at 4 distinct wavevectors, on a superlattice that is at least 11 Å across.", "The electrons are smeared by 0.15 eV, which weakens any anomaly that comes from the Fermi surface.", "The sums over the modes are given whether or not the crystal survives to each temperature, and leave out anharmonicity, thermal expansion, the electrons' part and the spins' part.", "The k-points can move a metal's low modes far: in our tests a denser mesh raised one by half in one metal, and made a large imaginary one real in another.", "The spectrum is that of this magnetic state, and weak moments that the real metal lacks could hide an instability.", "An instability that the Fermi surface causes between the calculated wavevectors could be missed, as could a weak one to a uniform strain.", "The Debye temperature is that of a Debye spectrum with the same mean frequency, and can lie far from the usual one, which rests on the sound waves.", "The dispersion's lines are in the reciprocal axes of the conventional cell, and run from Γ up to the wave that doubles the primitive cell. A point with * is interpolated, which is least sure for the lowest branches, and can make a real mode imaginary.", "Wavevectors q are in the reciprocal axes of the conventional cell.", "The values leave out spin–orbit coupling.", "The remaining notes are on the crystal's structure and ground state.", "Without a U, r²SCAN can turn an insulating oxide or halide with moments into a metal.", "r²SCAN can give a metal moments that are too large, or that the real one lacks, and can choose the wrong order."], "caution": "Some of these results are doubtful; see the notes after them.", "values": {"has_imaginary_modes": false, "highest_frequency_cm-1": 835, "optical_frequencies_at_gamma_cm-1": [78, 78, 85, 85, 85, 89, 92, 101, 103, 103, 104, 114, 114, 115, 115, 128, 128, 130, 130, 143, 147, 171, 171, 172, 241, 243, 243, 248, 248, 265, 297, 297, 312, 312, 330, 397, 397, 404, 412, 414, 414, 422, 521, 521, 542, 542, 572, 614, 614, 630, 630, 681, 745, 835], "frequencies_at_zone_boundary_cm-1": {"q = (0, 0, 3/2)": [36, 36, 55, 55, 67, 76, 88, 94, 94, 97, 97, 98, 105, 106, 106, 114, 117, 117, 122, 129, 129, 132, 141, 141, 173, 173, 179, 227, 227, 247, 261, 262, 262, 300, 300, 312, 312, 360, 370, 400, 400, 410, 414, 414, 426, 519, 519, 545, 545, 560, 608, 608, 639, 639, 670, 789, 811], "q = (1/2, 0, 1/2)": [67, 68, 68, 79, 82, 82, 86, 89, 90, 96, 98, 100, 102, 106, 116, 118, 128, 132, 139, 148, 157, 159, 171, 176, 195, 201, 209, 224, 232, 238, 272, 275, 290, 330, 330, 335, 352, 380, 386, 392, 392, 400, 407, 425, 442, 512, 530, 538, 569, 582, 606, 628, 636, 643, 701, 701, 753], "q = (0, 1/2, 1)": [67, 68, 71, 80, 81, 82, 85, 89, 89, 90, 93, 99, 109, 109, 118, 123, 127, 130, 133, 152, 159, 166, 169, 183, 183, 187, 218, 222, 234, 243, 261, 284, 288, 332, 334, 341, 349, 375, 383, 397, 397, 404, 404, 421, 440, 511, 528, 543, 571, 575, 618, 627, 628, 646, 700, 722, 732]}, "dispersion_cm-1": {"(ζ, 0, 0)": {"ζ = 0": [0, 0, 0, 78, 78, 85, 85, 85, 89, 92, 101, 103, 103, 104, 113, 113, 115, 115, 128, 128, 130, 130, 143, 147, 171, 171, 172, 241, 243, 243, 248, 248, 265, 297, 297, 312, 312, 330, 397, 397, 404, 412, 414, 414, 422, 521, 521, 542, 542, 572, 614, 614, 630, 630, 681, 745, 835], "ζ = 3/4*": [49, 51, 63, 75, 81, 86, 88, 88, 91, 97, 101, 104, 105, 105, 113, 114, 124, 132, 133, 136, 140, 144, 159, 160, 179, 179, 192, 230, 232, 248, 264, 265, 278, 309, 320, 327, 338, 352, 380, 394, 404, 407, 413, 416, 433, 526, 526, 541, 542, 572, 610, 619, 633, 644, 671, 751, 790], "ζ = 3/2": [67, 68, 71, 80, 81, 82, 85, 89, 89, 90, 93, 99, 109, 109, 118, 123, 127, 130, 133, 152, 159, 166, 169, 183, 183, 187, 218, 222, 234, 243, 261, 284, 288, 332, 334, 341, 349, 375, 383, 397, 397, 404, 404, 421, 440, 511, 528, 543, 571, 575, 618, 627, 628, 646, 700, 722, 732]}, "(ζ, ζ, 0)": {"ζ = 0": [0, 0, 0, 78, 78, 85, 85, 85, 89, 92, 101, 103, 103, 104, 113, 113, 115, 115, 128, 128, 130, 130, 143, 147, 171, 171, 172, 241, 243, 243, 248, 248, 265, 297, 297, 312, 312, 330, 397, 397, 404, 412, 414, 414, 422, 521, 521, 542, 542, 572, 614, 614, 630, 630, 681, 745, 835], "ζ = 1/3*": [67, 67, 68, 82, 82, 84, 86, 88, 90, 96, 98, 99, 103, 105, 118, 128, 129, 148, 150, 156, 158, 163, 164, 185, 187, 199, 201, 229, 237, 253, 263, 292, 295, 329, 334, 347, 357, 359, 375, 383, 399, 410, 414, 433, 433, 504, 538, 539, 575, 579, 610, 624, 628, 669, 695, 700, 731], "ζ = 1/2": [67, 68, 71, 80, 81, 82, 85, 89, 89, 90, 93, 99, 109, 109, 118, 123, 127, 130, 133, 152, 159, 166, 169, 183, 183, 187, 218, 222, 234, 243, 261, 284, 288, 332, 334, 341, 349, 375, 383, 397, 397, 404, 404, 421, 440, 511, 528, 543, 571, 575, 618, 627, 628, 646, 700, 722, 732]}, "(0, 0, ζ)": {"ζ = 0": [0, 0, 0, 78, 78, 85, 85, 85, 89, 92, 101, 103, 103, 104, 113, 113, 115, 115, 128, 128, 130, 130, 143, 147, 171, 171, 172, 241, 243, 243, 248, 248, 265, 297, 297, 312, 312, 330, 397, 397, 404, 412, 414, 414, 422, 521, 521, 542, 542, 572, 614, 614, 630, 630, 681, 745, 835], "ζ = 3/4*": [21, 21, 40, 67, 67, 84, 89, 92, 92, 99, 99, 99, 100, 105, 108, 108, 118, 118, 128, 128, 136, 136, 136, 139, 172, 172, 176, 232, 232, 244, 258, 258, 263, 299, 299, 312, 312, 340, 393, 399, 399, 410, 414, 414, 425, 520, 520, 543, 543, 566, 610, 610, 635, 635, 674, 764, 827], "ζ = 3/2": [36, 36, 55, 55, 67, 76, 88, 94, 94, 97, 97, 98, 105, 106, 106, 114, 117, 117, 122, 129, 129, 132, 141, 141, 173, 173, 179, 227, 227, 247, 261, 262, 262, 300, 300, 312, 312, 360, 370, 400, 400, 410, 414, 414, 426, 519, 519, 545, 545, 560, 608, 608, 639, 639, 670, 789, 811]}}, "density_of_states": {"bin_width_cm-1": 50, "percent_of_modes": [1, 18, 17, 10, 6, 6, 6, 7, 8, 0, 6, 3, 6, 2, 2, 1, 0]}, "mean_frequency_cm-1": 292, "mean_frequency_by_element_cm-1": {"Ba": 95, "Lu": 144, "Re": 197, "O": 386}, "debye_temperature_of_the_mean_frequency_K": 560, "widest_gap_cm-1": 62, "branch_groups": [{"branches": 45, "range_cm-1": [0, 442], "kinetic_energy_percent": {"O": 54, "Ba": 27, "Re": 13}}, {"branches": 5, "range_cm-1": [504, 583], "kinetic_energy_percent": {"O": 99}}, {"branches": 7, "range_cm-1": [606, 835], "kinetic_energy_percent": {"O": 95}}], "zero_point_energy_meV_per_atom": 54.3, "vibrational_free_energy_meV_per_atom": {"50 K": 54, "100 K": 51, "200 K": 37, "298 K": 15, "600 K": -92, "1000 K": -290}, "vibrational_entropy_J_per_K_mol_atoms": {"50 K": 2.6, "100 K": 8.3, "200 K": 18.1, "298 K": 25.6, "600 K": 41.2, "1000 K": 53.5}, "isochoric_heat_capacity_J_per_K_mol_atoms": {"50 K": 5.4, "100 K": 11.0, "200 K": 17.3, "298 K": 20.4, "600 K": 23.6, "1000 K": 24.4}, "isochoric_specific_heat_at_298_K_J_per_g_K": 0.301, "mean_on_site_force_constant_N_per_m": {"Ba": 85, "Lu": 240, "Re": 674, "O": 173}, "rms_displacement_along_one_axis_at_298_K_Å": {"Ba": 0.088, "Lu": 0.06, "Re": 0.058, "O": 0.096}, "rms_displacement_along_one_axis_at_0_K_Å": {"Ba": 0.038, "Lu": 0.028, "Re": 0.026, "O": 0.061}, "rms_displacement_by_axis_at_298_K_Å": {"Ba": {"c": 0.091, "perpendicular to c": 0.087}, "Lu": {"c": 0.061, "perpendicular to c": 0.06}, "Re": {"c": 0.059, "perpendicular to c": 0.058}, "O": {"c": 0.095, "perpendicular to c": 0.097}}}, "structure": {"cell": {"a": 5.807, "c": 28.079}, "sites": [["Ba", "6c", 0, 0, 0.1336], ["Ba", "6c", 0, 0, 0.2893], ["Lu", "3a", 0, 0, 0], ["Re", "6c", 0, 0, 0.4212], ["O", "18h", 0.1553, 0.8447, 0.622], ["O", "18h", 0.1563, 0.8437, 0.4547]], "relaxed_in": "r²SCAN", "starting_structure": "a guess, made by putting other elements into another crystal's structure, and relaxing or resizing it with learned potentials"}, "ground_state": {"method": "r²SCAN", "program": "dft", "energy_above_hull_meV_per_atom": 0, "magnetic_order": "ferromagnetic"}, "notes_on_the_results": {"notes": ["The zone's boundary is listed only where a wave doubles the cell. The softest mode there has 33% of its kinetic energy on Ba, 28% on Re, 20% on Lu and 18% on O, and moves the atoms mostly perpendicular to c.", "It's calculated as a metal, without LO–TO splitting, so if the real crystal has a gap, the top of each band of modes may be too low.", "The forces are those of its calculated ferromagnetic order at 0 K.", "The remaining notes are on the crystal's structure and ground state.", "The Re ions lie on a symmetry axis and, by a rough count from the net moment, may have their d level partly filled. Uniform strains that split it led to no clearly lower state, but no run started from a Jahn–Teller distortion that alternates from ion to ion. So r²SCAN could have missed a gap that needs such a distortion, or an order of the orbitals or charges.", "The ground state's Fermi level lies about 0.3 eV above a gap of about 2.4 eV, with 1 electron between them for every 19 atoms.", "Spin–orbit coupling takes the ground state's density of states at the Fermi level from 0.27 to 0.34 per eV per atom."]}, "run_times": {"this_property": ["r²SCAN single point, 61 runs (spin-polarised): from 35 s (19 atoms, 200 k-points) to 6.5 min (38 atoms, 100 k-points) on 16 vCPUs, summing to 3.2 h.", "phonopy, phonon spectrum and thermal properties from given force constants (19 atoms): 2 s on 4 vCPUs (AMD EPYC).", "phonopy, phonon density of states from given force constants (19 atoms): 2 s on 4 vCPUs (AMD EPYC).", "phonopy, phonon dispersion from given force constants (19 atoms): 1 s on 4 vCPUs (AMD EPYC).", "Together these used 51 vCPU-hours."]}}